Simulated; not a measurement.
{"title": "A surface atom desorbs with its end groups (the surface: Si(111), with one Br on each top Si atom; the site: 1; the atom's end groups: Br₂; the atom's bonds to the solid: 2; the earlier steps: 1 × Br₂; what leaves with it: Br₂)", "sort": "a surface atom desorbs with its end groups", "series": [{"series": "A surface atom desorbs with its end groups (the atom's end groups: Br₂; the atom's bonds to the solid: 2; the earlier steps: 1 × Br₂; what leaves with it: Br₂)", "what_changes": "the surface and its site", "here": "Si(111), with one Br on each top Si atom; site 1; (*Si)₂SiBr₂"}, {"series": "A surface atom desorbs with its end groups (the surface: Si(111), with one X on each top Si atom; the site: 1; the atom's end groups: X₂; the atom's bonds to the solid: 2; the earlier steps: 1 × X₂; what leaves with it: X₂)", "what_changes": "the halogen X", "here": "Br"}], "method": "The structures were to be converged with r²SCAN+rVV10 on a slab, in the DFT code, after any search for them with a learned potential.", "no_result": "The step wasn't searched, since the product of the earlier step (*Si)₃SiBr + Br₂(g) → (*Si)₂SiBr₂ + *SiBr rearranged as it relaxed. ", "run_times": ["r²SCAN+rVV10 relaxation, with the learned potential PET-MAD choosing the steps, 5 runs (72 to 74 atoms): 26 to 43 s each on 16 vCPUs (AMD EPYC).", "r²SCAN+rVV10 single point, with a search for lower electronic states, 5 runs (72 to 74 atoms): 44 to 65 s each on 16 vCPUs (AMD EPYC).", "search for the lowest product with the learned potential PET-MAD and D3(BJ), 2 runs (74 atoms): 204 to 229 s each on 16 vCPUs (AMD EPYC, Intel Xeon).", "r²SCAN+rVV10 relaxation of a molecule in the DFT code, with the learned potential PET-MAD choosing the steps (2 atoms): 9 s on 8 vCPUs (AMD EPYC).", "r²SCAN+rVV10 single point of a molecule in the DFT code, with a search for lower electronic states (2 atoms): 12 s on 8 vCPUs (AMD EPYC)."]}